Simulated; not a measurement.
{"material": "Im-3m W(100) on P4₁2₁2 SiO₂(001)", "family": "metals on semiconductors and insulators", "design": {"substrate": "SiO2 P4_12_12", "film": "W", "fit": 1}, "method": "One abrupt interface between two stoichiometric slabs in vacuum, at 0 K, with the film strained to the substrate. Indices are on the axes of each space group's standard setting. Each crystal was relaxed beforehand in r²SCAN+rVV10 in VASP. The learned potential PET-MAD ranked its faces and endings, and with D3 chose the arrangement, and but for magnetic metals and some other magnets set the film's thinning and inner displacements and each slab's far face, which DFT holds as they are. r²SCAN+rVV10 in our DFT code (PAW, 480 eV, dipole correction) relaxed up to 6 Å on each side of the interface, and the same atoms of each slab alone, for up to three pairs of endings. The values are those of the pair with the highest work of separation less the cost of its two cuts, which is the potential's. That pair's bare substrate is then looked up in a table, made once beforehand, of the slabs that this library's calculations relaxed for the same cut of that face. The lowest in the same cell and on the same k-mesh is taken, unless one on another mesh, or in a smaller cell that tiles this one, is clearly lower. Any with more paired anions is passed over. The table's slab is run as it stands, in this cell and on this k-mesh, and here it's 0.98 J/m² lower than the search's own. So the work of separation, the substrate's bare levels and the dipole are that slab's. The bare film is the search's own, and may not be its lowest. The field that carries the joined cell's band edges to the interface is still fitted with the search's own slab. Band edges are those of the unstrained bulk crystals in HSE06, plus any spin–orbit shift, lined up by the atoms' potentials in each slab's middle, and followed to the interface along any field there.", "check_against_measurements": {"summary": "The barriers were compared with published measurements on 249 pairs, whatever face was measured and with a pair's two barriers related by its measured gap, and were 0.45 eV off for electrons and 0.53 for holes (root mean square), with the largest misses on wide gaps. Their differences between two substrates under one metal beat predicting none, though for electrons only narrowly without the gaps of over 5 eV, but those between two metals on one substrate didn't: they were 0.44 eV off against 0.38, though 70% of those measured at 0.2 eV or more had the right sign. The works were compared with those of 62 pairs, mostly from liquid drops on ceramics or glass and then raised by 28% (the median by which the solid metals' calculated surface energies exceed their liquids' measured surface tensions), and were 0.76 J/m² too high on average, most of all on nitrides, SiC and diamond, and their differences were worse than predicting none (1.04 against 0.54 J/m²). The dipole is unchecked. Where two metals' barriers were calculated to differ by 0.65 eV or more, the measured difference was typically a third of that, so a ranking of metals is the calculation's, and may not hold in real contacts. The 25 electron barriers that were calculated at 0.6 eV or less, with 1.5 eV or more for holes, were 0.5 eV too low on average. About a fifth of the library was added after this comparison: most of its magnets, ordered alloys and semimetals, every crystal of over 24 atoms, and those with Pr, Nd or a noble gas. Eleven electron barriers with those metals, seven of them Cr's, were then 0.77 eV off, or 0.43 without Cr on BN, which was 2.2 eV too low. Three more were stopped unfinished.", "properties": {"electron barrier": {"bar": "missed, with an error in a change of substrate of 0.63 eV, against a bar of 0.40 and 1.31 for predicting no change", "least_change_taken_as_resolved": "0.65 eV"}, "hole barrier": {"bar": "missed, with an error in a change of substrate of 0.80 eV, against a bar of 0.40 and 1.71 for predicting no change", "least_change_taken_as_resolved": "0.8 eV"}}, "failed": {"a barrier's change between two metals on one substrate": "an error of 0.44 eV, against a bar of 0.40 and 0.38 for predicting no change", "work of separation": "an error in a change of 1.04 J/m², against a bar of 0.45 and 0.54 for predicting no change"}}, "known_limit": "Against measurements of liquid metals on crystals with a gap, this method's works of separation did worse than predicting no change. They are those of ideal, clean faces, and can be many times the measured ones, above all on diamond, SiC and nitrides.", "warnings": ["Nothing tests how far the two crystals would react in time, or whether this interface could be grown. Other faces, endings or oxygen contents can give very different values."], "caution": "Some of these results are doubtful; see the notes after them.", "substrate": {"formula": "SiO2", "space_group": "P4_12_12", "lattice_lengths_A": [4.954, 4.954, 6.855], "face": "(001)", "cells_in_the_ending": 1, "outer_planes_before_relaxing": "O, Si at 1.3 Å, O at 1.7 Å, O at 2.5 Å", "on_the_relaxed_bare_face": "each element's outermost atom lies at a depth of 0.0 Å for O and 1.2 Å for Si", "hse06_gap_eV": 7.56, "r2scan_rvv10_gap_without_spin_orbit_coupling_eV": 6.27, "spin_orbit_coupling_included": false, "bare_ionisation_energy_eV": 9.43, "bare_electron_affinity_eV": 1.87}, "film": {"formula": "W", "space_group": "Im-3m", "lattice_lengths_A": [3.159, 3.159, 3.159], "face": "(100)", "cells_in_the_ending": 1, "outer_planes_before_relaxing": "W, W at 1.6 Å", "note": "The lattice lengths are the unstrained crystal's, and the bare levels the strained film's.", "bare_work_function_eV": null}, "fit": "5 cells of W(100) on 2 of SiO₂(001), with [012] along [110], in 49.1 Å² and 106 atoms; the film is strained by −0.8% and −0.8% in the plane and +0.7% along its normal", "values": {"electron_barrier_eV": 2.85, "hole_barrier_eV": 4.71, "work_of_separation_J_per_m2": null, "shortest_distance_across_A": 2.02, "interface_dipole_eV": null}, "standard_errors": {}, "definitions": {"electron_barrier_eV": "The substrate's conduction edge less the Fermi level.", "hole_barrier_eV": "The Fermi level less the substrate's valence edge.", "work_of_separation_J_per_m2": "The energy to part the interface into two relaxed slabs, with the film still strained.", "shortest_distance_across_A": "The shortest distance between an atom of the substrate and one of the film.", "interface_dipole_eV": "How far joining raises the film's levels against the substrate's, from where a common vacuum level puts them."}, "search": ["SiO₂ ends, before relaxing and in one cell of its face, in O, Si at 1.3 Å, O at 1.7 Å, O at 2.5 Å"], "other_endings": ["with SiO₂ ending in O, Si at 0.4 Å, O at 0.9 Å, O at 1.7 Å, the search's own cells rank 0.16 J/m² behind in the same DFT, and that pair was taken no further"], "bonding": "shortest distance across 2.02 Å (W–O, the film's atom first); contacts within 1.17 times their covalent radii and 0.7 Å of both atoms' shortest: W–O 10.2 per nm² at 2.02–2.58 Å, W–Si 8.2 per nm² at 2.40–3.08 Å", "structure": {"cell_A": [[4.954, 4.954, 0.0], [-4.954, 4.954, 0.0], [0.0, 0.0, 44.8]], "symbols": "O Si O O Si O O Si O O Si O O Si O O Si O O Si O O Si O O Si O O Si O O Si O O Si O O Si O O Si O O Si O O Si O O Si O O Si O O Si O O Si O O Si O O Si O W W W W W W W W W W W W W W W W W W W W W W W W W W W W W W W W W W W W W W W W", "substrate_atoms": 66, "positions_from_the_learned_potential_A": [[-1.91, 6.25, 6.96], [-3.05, 5.9, 7.89], [1.26, 4.46, 8.19], [1.22, 1.94, 8.96], [1.5, 3.45, 9.44], [3.04, 3.63, 9.91], [0.56, 3.79, 10.7], [3.99, 3.99, 11.17], [-1.18, 5.52, 11.61], [-1.3, 8.0, 12.43], [-1.51, 6.47, 12.88], [-3.05, 6.26, 13.33], [-0.57, 6.13, 14.14], [0.96, 0.96, 14.59], [1.17, 4.38, 15.04], [1.3, 1.91, 15.86], [1.51, 3.44, 16.31], [3.05, 3.65, 16.76], [0.57, 3.78, 17.57], [3.99, 3.99, 18.02], [-1.17, 5.52, 18.47], [-1.3, 8.0, 19.28], [-1.51, 6.47, 19.73], [-3.03, 6.2, 20.23], [-0.57, 6.18, 21.01], [0.95, 0.95, 21.48], [1.1, 4.35, 21.81], [1.34, 1.92, 22.73], [1.58, 3.47, 23.07], [3.09, 3.85, 23.46], [0.66, 3.81, 24.41], [-1.05, 8.71, 24.89], [-1.42, 7.13, 25.42], [3.04, 6.25, 6.96], [1.91, 5.9, 7.89], [-3.69, 4.46, 8.19], [1.22, 6.89, 8.96], [-3.45, 3.45, 9.44], [-1.91, 3.63, 9.91], [0.56, 8.74, 10.7], [-0.97, 3.99, 11.17], [3.77, 5.52, 11.61], [-1.3, 3.05, 12.43], [-1.51, 1.51, 12.88], [1.91, 6.26, 13.33], [-0.57, 1.17, 14.14], [0.96, 5.92, 14.59], [-3.78, 4.38, 15.04], [1.3, 6.86, 15.86], [-3.44, 3.44, 16.31], [-1.91, 3.65, 16.76], [0.57, 8.73, 17.57], [-0.96, 3.99, 18.02], [3.78, 5.52, 18.47], [-1.3, 3.05, 19.28], [-1.51, 1.51, 19.73], [1.9, 6.23, 20.13], [-0.57, 1.2, 21.02], [0.97, 5.9, 21.4], [-3.89, 4.38, 22.01], [1.42, 6.8, 22.66], [1.53, 8.32, 23.16], [-1.86, 3.73, 23.49], [0.58, 8.42, 24.49], [-0.92, 3.53, 24.8], [-1.19, 1.95, 25.34], [3.15, 3.47, 37.84], [4.14, 5.45, 36.42], [3.15, 3.46, 34.76], [4.14, 5.44, 33.21], [3.15, 3.46, 31.6], [4.15, 5.45, 30.02], [3.15, 3.46, 28.44], [0.2, 7.53, 26.9], [2.16, 6.44, 37.84], [-1.8, 3.46, 36.42], [2.16, 6.43, 34.76], [-1.8, 3.46, 33.21], [2.16, 6.44, 31.6], [-1.81, 3.46, 30.05], [2.12, 6.38, 28.41], [4.05, 5.51, 26.77], [0.18, 2.48, 37.84], [1.17, 4.45, 36.42], [0.18, 2.47, 34.76], [1.17, 4.45, 33.21], [0.18, 2.47, 31.6], [1.17, 4.45, 30.06], [0.23, 2.48, 28.43], [-2.61, 6.49, 26.91], [-0.81, 5.45, 37.84], [0.18, 7.43, 36.42], [-0.81, 5.44, 34.76], [0.18, 7.43, 33.21], [-0.81, 5.44, 31.6], [0.18, 7.43, 30.04], [-0.79, 5.45, 28.42], [1.15, 4.38, 26.9], [-3.78, 4.46, 37.84], [-2.79, 6.44, 36.42], [-3.78, 4.45, 34.76], [-2.79, 6.43, 33.21], [-3.79, 4.45, 31.6], [-2.79, 6.43, 30.05], [-3.8, 4.47, 28.38], [-1.78, 3.39, 27.03]], "relaxed_positions_A": [[-1.91, 6.25, 6.96], [-3.05, 5.9, 7.89], [1.26, 4.46, 8.19], [1.22, 1.94, 8.96], [1.5, 3.45, 9.44], [3.04, 3.63, 9.91], [0.56, 3.79, 10.7], [3.99, 3.99, 11.17], [-1.18, 5.52, 11.61], [-1.3, 8.0, 12.43], [-1.51, 6.47, 12.88], [-3.05, 6.26, 13.33], [-0.57, 6.13, 14.14], [0.96, 0.96, 14.59], [1.17, 4.38, 15.04], [1.3, 1.91, 15.86], [1.51, 3.44, 16.31], [3.05, 3.65, 16.76], [0.57, 3.78, 17.57], [3.99, 3.99, 18.02], [-1.17, 5.52, 18.47], [-1.3, 8.0, 19.28], [-1.51, 6.47, 19.73], [-3.04, 6.23, 20.19], [-0.57, 6.17, 21.01], [0.96, 0.96, 21.46], [1.1, 4.35, 21.83], [1.35, 1.92, 22.71], [1.58, 3.47, 23.08], [3.09, 3.85, 23.46], [0.66, 3.77, 24.43], [-1.04, 8.71, 24.9], [-1.36, 7.12, 25.4], [3.04, 6.25, 6.96], [1.91, 5.9, 7.89], [-3.69, 4.46, 8.19], [1.22, 6.89, 8.96], [-3.45, 3.45, 9.44], [-1.91, 3.63, 9.91], [0.56, 8.74, 10.7], [-0.97, 3.99, 11.17], [3.77, 5.52, 11.61], [-1.3, 3.05, 12.43], [-1.51, 1.51, 12.88], [1.91, 6.26, 13.33], [-0.57, 1.17, 14.14], [0.96, 5.92, 14.59], [-3.78, 4.38, 15.04], [1.3, 6.86, 15.86], [-3.44, 3.44, 16.31], [-1.91, 3.65, 16.76], [0.57, 8.73, 17.57], [-0.96, 3.99, 18.02], [3.78, 5.52, 18.47], [-1.3, 3.05, 19.28], [-1.51, 1.51, 19.73], [1.9, 6.22, 20.12], [-0.57, 1.2, 21.01], [0.97, 5.9, 21.4], [-3.84, 4.38, 21.93], [1.43, 6.82, 22.65], [1.56, 8.35, 23.13], [-1.84, 3.73, 23.48], [0.58, 8.51, 24.42], [-0.92, 3.46, 24.8], [-1.27, 1.89, 25.27], [3.14, 3.42, 37.88], [4.13, 5.4, 36.46], [3.14, 3.42, 34.81], [4.13, 5.4, 33.25], [3.14, 3.43, 31.65], [4.13, 5.41, 30.06], [3.12, 3.42, 28.48], [0.24, 7.53, 26.93], [2.15, 6.4, 37.88], [-1.81, 3.42, 36.46], [2.15, 6.39, 34.81], [-1.82, 3.42, 33.25], [2.14, 6.4, 31.65], [-1.82, 3.42, 30.06], [2.1, 6.32, 28.46], [3.94, 5.49, 26.77], [0.17, 2.43, 37.88], [1.16, 4.41, 36.46], [0.17, 2.43, 34.81], [1.16, 4.41, 33.25], [0.17, 2.42, 31.64], [1.16, 4.39, 30.09], [0.19, 2.43, 28.44], [-2.51, 6.44, 26.92], [-0.82, 5.41, 37.88], [0.17, 7.38, 36.46], [-0.82, 5.4, 34.81], [0.17, 7.38, 33.25], [-0.82, 5.4, 31.64], [0.18, 7.39, 30.08], [-0.81, 5.4, 28.45], [1.16, 4.29, 26.91], [-3.8, 4.42, 37.88], [-2.8, 6.39, 36.46], [-3.8, 4.41, 34.81], [-2.81, 6.39, 33.25], [-3.8, 4.41, 31.65], [-2.8, 6.39, 30.07], [-3.82, 4.45, 28.44], [-1.86, 3.34, 27.02]], "largest_force_eV_per_A": 0.07}, "notes_on_the_results": {"warnings": ["The joined cell has rearranged, moving an atom of O in SiO₂ by 1.4 Å, and another search could end elsewhere.", "Alone, the slab of SiO₂ has rearranged, moving an atom of O by 2.6 Å. Its bare levels are that slab's, and the work is measured against it.", "The method joins the film to the table's slab again only where under 0.5 J/m² of work is left, so this joined cell is the search's own, and may not be the lowest. A lower one would have a higher work, and could have another line-up and dipole.", "The comparison with measurements had each search's own bare slabs and joined cell, so it doesn't test a work that is found this way."], "why_null": "Values of bare_work_function_eV, work_of_separation_J_per_m2 and interface_dipole_eV that aren't known to be sound are left out."}, "run_times": ["structure search with the learned potential PET-MAD and D3 (106 atoms): 269 s on 16 vCPUs (Intel Xeon).", "r²SCAN+rVV10 potentials and edges of a bulk crystal in our DFT code (12 atoms): 4 s on 16 vCPUs (AMD EPYC).", "HSE06 band edges of a bulk crystal in our DFT code (12 atoms): 8 s on 16 vCPUs (AMD EPYC).", "r²SCAN+rVV10 relaxation of a slab in our DFT code, 5 runs (40 to 106 atoms): 36 to 159 s each on 16 vCPUs (AMD EPYC).", "r²SCAN+rVV10 single point of a slab in our DFT code, 5 runs (40 to 106 atoms): 49 to 273 s each on 16 vCPUs (AMD EPYC, Intel Xeon).", "r²SCAN+rVV10 single point of the table's slab in our DFT code (66 atoms): 155 s on 16 vCPUs (Intel Xeon).", "HSE06 band edges of SiO₂, at listed points and over the zone, in our DFT code (12 atoms): 13 s on 16 vCPUs (AMD EPYC)."]}